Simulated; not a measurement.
{"formula": "Cs2SnTe3O12", "space_group": "R-3m", "property": "Bader charges", "method": {"name": "r²SCAN, with Bader's analysis of the density", "program": "our DFT code", "known_error": "In our tests on over 100 crystals, our DFT code's and VASP's mean charges of an element differed by 0.01 e in the median, and by about 0.3 e at most, in perchlorates, where our DFT code's match a calculation with all the electrons."}, "notes": ["A Bader charge is not an oxidation state: in a salt it's usually smaller, and in an alloy it also counts how the atoms share the space.", "Our own script averages the atoms' charges, and gives any maximum of the density on a bond between two like atoms of a non-metal or metalloid to those atoms.", "The values leave out spin–orbit coupling.", "The remaining notes are on the crystal's structure and ground state.", "The gap of an oxide of Zn, Cd, In or tetravalent Sn in r²SCAN is often half the real one."], "values": {"mean_charges_e": {"Cs": 0.91, "Sn": 2.67, "Te": 3.51, "O": -1.25}, "mean_basin_volumes_Å3": {"Cs": 33.8, "Sn": 9.7, "Te": 8.4, "O": 14.0}}, "structure": {"cell": {"a": 7.264, "c": 17.749}, "sites": [["Cs", "6c", 0, 0, 0.3751], ["Sn", "3a", 0, 0, 0], ["Te", "9d", 0.5, 0, 0.5], ["O", "18h", 0.1301, 0.8699, 0.1877], ["O", "18h", 0.1363, 0.8637, 0.9369]], "relaxed_in": "r²SCAN", "starting_structure": "a guess, made by putting other elements into another crystal's structure, and relaxing or resizing it with learned potentials"}, "ground_state": {"method": "r²SCAN", "program": "our DFT code", "energy_above_hull_meV_per_atom": 0, "magnetic_order": "none"}, "run_times": {"this_property": ["Our DFT code, r²SCAN single point with Bader charges (18 atoms, 5×5×5 k-mesh): 33 s on 4 vCPUs (Intel Xeon)."]}}